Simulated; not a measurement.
{"series": "N at the Σ5 (210)[001] symmetric tilt boundary of fcc metals", "what_changes": "the host", "about": "These values are gathered from the members' own records, and the series may have further members that aren't given here. A pair of members is compared in the methods that have both. The methods disagree on it if two put it in opposite orders, each by more than any stated margin, and it's otherwise too close to tell if one is within that margin. Signs are counted likewise. A percentage is null where the mean size is within the margin. Agreement between methods doesn't show that they're right.", "quantities": [{"quantity": "segregation energy, in eV: the guest's lowest form at the boundary less its lowest in the bulk, so negative where it's bound", "methods_and_checks": ["r²SCAN relaxations, from a learned potential's search, with the other methods as single points on those structures, scaled to their own lattices. They're at 0 K, with one guest in a small periodic cell. In our tests on 14 cases in metals, twice the area moved the lowest segregation energy by 0.04 eV on average (6% of the mean size, and at most 0.20 eV), and the change in the work of separation by 0.05 eV on average (5% of the mean size, and at most 0.39 eV). Harder searches on other potentials found a form over 0.05 eV lower, in the bulk or at the boundary, in none of 40 random cases, and on the faces in 1 of 40. This sort missed its lab check, of segregation energies in metals. Differences between guests' enthalpies in one metal were off by 0.43 eV, or 139% of their measured size. The median of three of our higher-energy boundaries stood for a polycrystal. Ours is the lowest site's energy at 0 K, while a measurement is made hot, and averages over many sites."], "members": [{"member": "Cu", "r²SCAN": -0.78, "PBEsol": -0.75, "RPBE": -0.61}, {"member": "Rh", "r²SCAN": -1.19, "PBEsol": -1.23, "RPBE": -1.05}, {"member": "Ag", "r²SCAN": -0.42, "PBEsol": -0.54, "RPBE": -0.29}, {"member": "Ir", "r²SCAN": -1.22, "PBEsol": -1.41, "RPBE": -1.12}, {"member": "Au", "r²SCAN": -0.59, "PBEsol": -0.73, "RPBE": -0.53}], "agreement": {"margin": 0.05, "all methods": {"on_each_member's_sign": {"agree": 5, "disagree": 0}, "on_each_pair's_order": {"agree": 8, "disagree": 0, "too_close_to_tell": 2}}, "PBEsol against r²SCAN": {"on_each_member's_sign": {"agree": 5, "disagree": 0}, "on_each_pair's_order": {"agree": 8, "disagree": 0, "too_close_to_tell": 2}, "mean_difference": -0.092, "mean_absolute_difference_as_percent_of_the_mean_size": 12.4, "mean_absolute_difference_in_changes_between_members_as_percent_of_their_mean_size": 24.5}, "RPBE against r²SCAN": {"on_each_member's_sign": {"agree": 5, "disagree": 0}, "on_each_pair's_order": {"agree": 9, "disagree": 0, "too_close_to_tell": 1}, "mean_difference": 0.12, "mean_absolute_difference_as_percent_of_the_mean_size": 14.3, "mean_absolute_difference_in_changes_between_members_as_percent_of_their_mean_size": 11.8}}}, {"quantity": "change in the ideal work of separation, in eV for each guest, when the boundary is parted into two free faces, with the guest in its lowest form on or just under either face", "methods_and_checks": ["r²SCAN relaxations, from a learned potential's search, with the other methods as single points on those structures, scaled to their own lattices. They're at 0 K, with one guest in a small periodic cell. In our tests on 14 cases in metals, twice the area moved the lowest segregation energy by 0.04 eV on average (6% of the mean size, and at most 0.20 eV), and the change in the work of separation by 0.05 eV on average (5% of the mean size, and at most 0.39 eV). Harder searches on other potentials found a form over 0.05 eV lower, in the bulk or at the boundary, in none of 40 random cases, and on the faces in 1 of 40. This sort passed its lab check, of the sign of a guest's effect on cohesion in metals. Most of those measurements are loose, and the size of the change is unchecked."], "members": [{"member": "Cu", "r²SCAN": -0.43, "PBEsol": -0.49, "RPBE": -0.44}, {"member": "Rh", "note": "In r²SCAN, on the faces, the cell without the guest is magnetic, which may be an artefact.", "r²SCAN": -1.18, "PBEsol": -1.22, "RPBE": -1.21}, {"member": "Ag", "r²SCAN": -0.11, "PBEsol": -0.2, "RPBE": -0.17}, {"member": "Ir", "note": "So its faces are metastable, and the value of a guest that disturbs them is unsure by up to about 0.5 eV.", "r²SCAN": -2.19, "PBEsol": -2.21, "RPBE": -2.22}, {"member": "Au", "r²SCAN": -0.65, "PBEsol": -0.8, "RPBE": -0.67}], "agreement": {"margin": 0.05, "all methods": {"on_each_member's_sign": {"agree": 5, "disagree": 0}, "on_each_pair's_order": {"agree": 10, "disagree": 0}}, "PBEsol against r²SCAN": {"on_each_member's_sign": {"agree": 5, "disagree": 0}, "on_each_pair's_order": {"agree": 10, "disagree": 0}, "mean_difference": -0.072, "mean_absolute_difference_as_percent_of_the_mean_size": 7.9, "mean_absolute_difference_in_changes_between_members_as_percent_of_their_mean_size": 6.3}, "RPBE against r²SCAN": {"on_each_member's_sign": {"agree": 5, "disagree": 0}, "on_each_pair's_order": {"agree": 10, "disagree": 0}, "mean_difference": -0.03, "mean_absolute_difference_as_percent_of_the_mean_size": 3.3, "mean_absolute_difference_in_changes_between_members_as_percent_of_their_mean_size": 2.2}}}]}